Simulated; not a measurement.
{"series": "Bi in conducting nitrides, between the sites", "what_changes": "the host", "about": "These values are gathered from the members' own records, and the series may have further members that aren't given here. A pair of members is compared in the methods that have both. The methods disagree on it if two put it in opposite orders, each by more than any stated margin, and it's otherwise too close to tell if one is within that margin. Signs are counted likewise. A percentage is null where the mean size is within the margin. Agreement between methods doesn't show that they're right.", "quantities": [{"quantity": "the solution energy from the guest's element, in eV", "methods_and_checks": ["Calculated in the DFT code at 0 K, at r²SCAN's structures, which began from a learned potential's search. The other methods are single points. These solution energies haven't been checked against measurements."], "members": [{"member": "Ta₄N₅", "note": "In its lowest form the guest has taken a host atom's site, and pushed that atom out.", "r²SCAN": 7.89, "PBEsol": 7.62, "RPBE": 7.7, "optB86b-vdW": 7.54}, {"member": "Ta₅N₆", "note": "In its lowest form the guest has taken a host atom's site, and pushed that atom out. Its own record lists a doubt.", "r²SCAN": 8.07, "PBEsol": 7.59, "RPBE": 7.83, "optB86b-vdW": 7.55}, {"member": "NbO-type WN", "note": "In its lowest form the guest has taken a host atom's site, and pushed that atom out.", "r²SCAN": 7.33, "PBEsol": 6.59, "RPBE": 7.0, "optB86b-vdW": 6.69}], "agreement": {"margin": 0.05, "all methods": {"on_each_member's_sign": {"agree": 3, "disagree": 0}, "on_each_pair's_order": {"agree": 2, "disagree": 0, "too_close_to_tell": 1}}, "PBEsol against r²SCAN": {"on_each_member's_sign": {"agree": 3, "disagree": 0}, "on_each_pair's_order": {"agree": 2, "disagree": 0, "too_close_to_tell": 1}, "mean_difference": -0.497, "mean_absolute_difference_as_percent_of_the_mean_size": 6.4, "mean_absolute_difference_in_changes_between_members_as_percent_of_their_mean_size": 63.5}, "RPBE against r²SCAN": {"on_each_member's_sign": {"agree": 3, "disagree": 0}, "on_each_pair's_order": {"agree": 3, "disagree": 0}, "mean_difference": -0.253, "mean_absolute_difference_as_percent_of_the_mean_size": 3.3, "mean_absolute_difference_in_changes_between_members_as_percent_of_their_mean_size": 18.9}, "optB86b-vdW against r²SCAN": {"on_each_member's_sign": {"agree": 3, "disagree": 0}, "on_each_pair's_order": {"agree": 2, "disagree": 0, "too_close_to_tell": 1}, "mean_difference": -0.503, "mean_absolute_difference_as_percent_of_the_mean_size": 6.5, "mean_absolute_difference_in_changes_between_members_as_percent_of_their_mean_size": 39.2}}}, {"quantity": "the migration barrier as an interstitial, along the easiest direction, in eV", "methods_and_checks": ["Calculated in the DFT code at 0 K, at r²SCAN's structures, which began from a learned potential's search. The other methods are single points. Interstitials' barriers in compounds haven't been checked against measurements."]}]}